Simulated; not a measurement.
{"subject": "A substitution in water: the Si–O bond of SiH₃–OH, attacked in water by water, with 3 further water molecules", "context": "The molecule can be a dissolved product of etching. The etchant is met in rinses and every aqueous bath. Clusters and etchants are crossed systematically, so this needn't be a workable etch, and one step's rate isn't a film's etch rate.", "cluster_smiles": "[SiH3:1][OH:2]", "etchant_smiles": "[OH2:3]", "numbered_atoms": "1 is the centre, 2 leaves it, and 3 or an atom like it attacks. Protons on N, O, S and halogens are free to move, so the names are of the starting forms.", "total_charge": 0, "method": {"search": "A learned potential (OrbMol-v2), with a correction for the solvent that we fitted to DFT, searched at random for the complexes, intermediates and saddles, with protons passing directly or by way of the other molecules. It kept only paths on which the named etchant breaks the named bond, though a water may bind the centre too, and which leave the cluster's other bonds whole. So an attack by another of the molecules, on another bond or on a capping group may be faster. Most of that search ran on a quicker network that we taught to copy the potential, which then refined the lowest. All structures are closed shells, so no path by way of radicals, or of the solid's own electrons and holes, was searched.", "structures_and_vibrations": "B3LYP-D4 in PySCF, in a C-PCM continuum of water with SMD's radii (but at least 2 Å for metals), then converged the lowest candidates, followed each saddle downhill to both its ends by relaxations in short steps, and gave the vibrations, by differences of its forces. Its basis is def2-SVP on H to F, and def2-TZVP on heavier atoms without the main groups' f functions, with diffuse functions on N, chalcogens and halogens. Every structure, vibration and energy here is from DFT or beyond. ", "energies": "Final energies are single points by PySCF, in the def2-TZVPD basis with density fitting, in SMD's continuum of water at 25 °C, with SMD18's radii for Br and I and at least 2 Å for each metal. Elements past Kr have def2's scalar-relativistic core potentials, and there is no other relativity, no spin–orbit coupling and no counterpoise correction. The second continuum is C-PCM, with 1.2 times the van der Waals radii (1.32 Å for H, and at least 2.4 Å for metals) and no surface tensions. The values in a vacuum are on the same structures. There most ions with two or more negative charges don't bind their last electrons, which only the basis holds in. CCSD(T) is a composite estimate of its basis limit in a vacuum, with ωB97M-V's solvation energy added: Hartree–Fock in quadruple zeta, MP2's correlation extrapolated from triple and quadruple zeta (both by PySCF), and Psi4's DLPNO-CCSD(T) less its local MP2 in triple zeta, with its normal cut-offs, but for a tight one on pairs and looser ones on triples. The bases are jun-cc-pV(n+d)Z for H, B to F and Al to Cl, cc-pwCVnZ for the d block, and aug-cc-pwCVnZ less its highest diffuse shell for the heavier p block, with core potentials from Cu on. The d block's outer cores and the heavier p block's d shells are correlated, and other cores are frozen. On 14 small reactions of ours, the local approximation was 0.014 eV (0.6% of their mean size) from canonical CCSD(T) on average, and at most 0.04 eV (3%), and bound every complex a little too weakly. ωB97M-V was repeated in def2-QZVPPD, as a check of the basis. Psi4 repeated ωB97M-V as a second code, with PCMSolver's IEF-PCM on the same spheres, in the median of five tilings. It began from PySCF's orbitals in a small basis, and took from PySCF SMD's surface tensions and any core potentials' integrals.", "charges_and_bond_orders": "Charges, Wiberg's bond orders (both in intrinsic atomic orbitals) and frontier levels are ωB97M-V's in SMD. Atoms are numbered by their lines in that point's own structure, and angles are in degrees.", "free_energies": "A free energy adds to each method's energy the zero-point and thermal terms of a rigid rotor and harmonic oscillator, with Grimme's free-rotor entropy for soft modes, at 1 mol/L. Each state is the lowest arrangement that was found for it, with no symmetry number or entropy of conformers, so values are for one bond. Changes of conformer and of hydrogen bonds, the moves of protons away from an intermediate's centre or within the reactants' and products' complexes, and a metal's uptake of water are all taken to be fast.", "barriers_and_rates": "The barrier is the largest rise in free energy along the path, from the separate reactants, their complex, or any intermediate that is reached before that rise's top. B3LYP-D4, with estimated thermal terms, judges which minima off the path are so reached. But where such a minimum seemed deep enough to raise the barrier, and its way in lay within about 30 kJ/mol of that top, ωB97M-V at 25 °C settles it for all methods. Every method's barrier is along the path that is lowest by ωB97M-V, which needn't be its own lowest. Rates are Eyring's, with no tunnelling or recrossing. The continuum is that of pure water at 25 °C at every temperature, which is a rough stand-in for a hot or concentrated bath, and its own entropy is counted in the energy. Bringing molecules together costs a gas's entropy here, so a barrier from the separate reactants probably grows too fast with temperature, by roughly 15 kJ/mol in 100 K, and these rates give no reliable activation energy."}, "known_errors": "These calculations missed their check against measurements, in every method. On 31 measured rates of molecules in water, ωB97M-V's barriers are 13 kJ/mol (17%) off on average, which is over a hundredfold in rate. It orders 49 of 53 clearly different pairs of molecules' rates rightly, but its differences are about as far off as the measured ones are large. Against 19 etch rates of Si, Ge and their compounds, each taken as one site's barrier, it's 27 kJ/mol (30%) off, and orders only 16 of 21 clear pairs rightly, so it doesn't predict selectivities. Its 22 activation energies are 30 kJ/mol (51%) too low on average. No molecule tested an oxidation, fluoride's attack on Si, or any bond of Si or Ge but Si–O, and nothing tested HfO₂, ZrO₂, a low-k film or any III–V compound but AlN. For Si–O bonds, ωB97M-V's barriers are 13 kJ/mol (19%) too high on average for four methylsiloxanes with H₃O⁺ and OH⁻, but 30 (30%) too low against six etch rates of silica. In our own tests, three new searches in place of the one, with an earlier and less thorough way of following them up, moved 102 barriers by 4 kJ/mol (6%) on average, 13 of them by over 10, and by at most 26. Converging and vibrating the structures again in a triple-zeta basis on every atom moved 21 smaller cases' barriers by 1.2 kJ/mol (1.4%) on average, and by at most 4. The forces leave out the grid's response. Adding it, on a finer grid, moved 34 structures' free energies by 0.3 kJ/mol on average (0.4% of a typical barrier), and by at most 3.", "separate_reactants": {"about": "The zero of every level is the cluster alone at 1 mol/L, and the etchant together with its waters at 13.8 mol/L, which is pure water's 55.3 shared among such clusters, each in the continuum.", "cluster": {"centre": "Si2", "centre's_charge": 1.05, "centre's_neighbours": [{"atoms": "Si2–O1", "group": "OH, which leaves", "length_ang": 1.662, "bond_order": 0.75, "charge": -0.92, "hydrogen_bonds_accepted": 0}, {"atoms": "Si2–H4", "group": "H", "length_ang": 1.485, "bond_order": 0.91, "charge": -0.19, "angle_from_the_leaving_atom": 111}, {"atoms": "Si2–H5", "group": "H", "length_ang": 1.485, "bond_order": 0.91, "charge": -0.19, "angle_from_the_leaving_atom": 111}, {"atoms": "Si2–H6", "group": "H", "length_ang": 1.479, "bond_order": 0.93, "charge": -0.17, "angle_from_the_leaving_atom": 105}], "highest_filled_eV": -11.033, "lowest_empty_eV": 0.998}, "etchant_with_its_waters": {"molecules": "4 H₂O", "highest_filled_eV": -11.552}}, "mechanism": "associative: the centre takes a new group, and the bond breaks afterwards", "lowest_path_found": [{"point": "the reactants' complex", "molecules": "SiH₄O + 4 H₂O", "free_energy_at_25_C_kJ_per_mol": {"ωB97M-V": 12.1, "PBE0-D3(BJ)": 7.2, "r²SCAN-D4": 8.0, "LC-ωPBE-D3(BJ)": 11.6, "CCSD(T)": 12.5, "ωB97M-V in C-PCM": 8.3}, "energy_without_thermal_terms_by_ωB97M-V_kJ_per_mol": -21.2, "centre": "Si1", "centre's_charge": 1.04, "centre's_neighbours": [{"atoms": "Si1–O2", "group": "OH, which leaves", "length_ang": 1.653, "bond_order": 0.76, "charge": -0.91, "hydrogen_bonds_accepted": 1}, {"atoms": "Si1–H7", "group": "H", "length_ang": 1.486, "bond_order": 0.9, "charge": -0.19, "angle_from_the_leaving_atom": 111}, {"atoms": "Si1–H8", "group": "H", "length_ang": 1.486, "bond_order": 0.91, "charge": -0.19, "angle_from_the_leaving_atom": 111}, {"atoms": "Si1–H9", "group": "H", "length_ang": 1.481, "bond_order": 0.93, "charge": -0.17, "angle_from_the_leaving_atom": 106}]}, {"point": "saddle 1", "what": "Between the two ends of its descents, Si1–O3 forms, H11 moves from O3 to O5 and H16 moves from O5 to O4.", "unstable_mode_per_cm": "278i", "that_mode_mostly_changes": ["O5–H16", "O4–H16"], "free_energy_at_25_C_kJ_per_mol": {"ωB97M-V": 93.5, "PBE0-D3(BJ)": 83.8, "r²SCAN-D4": 77.1, "LC-ωPBE-D3(BJ)": 88.8, "CCSD(T)": 107.3, "ωB97M-V in C-PCM": 99.2}, "energy_without_thermal_terms_by_ωB97M-V_kJ_per_mol": 50.2, "note": "By ωB97M-V, with the thermal terms, it lies under a neighbouring minimum, and so is no barrier from that side.", "centre": "Si1", "centre's_charge": 1.02, "centre's_neighbours": [{"atoms": "Si1–O2", "group": "OH, which leaves", "length_ang": 1.836, "bond_order": 0.49, "charge": -0.92, "hydrogen_bonds_accepted": 1}, {"atoms": "Si1–O3", "group": "OH", "length_ang": 1.862, "bond_order": 0.47, "charge": -0.91, "hydrogen_bonds_accepted": 1, "angle_from_the_leaving_atom": 170}, {"atoms": "Si1–H7", "group": "H", "length_ang": 1.49, "bond_order": 0.88, "charge": -0.23, "angle_from_the_leaving_atom": 86}, {"atoms": "Si1–H8", "group": "H", "length_ang": 1.498, "bond_order": 0.87, "charge": -0.24, "angle_from_the_leaving_atom": 91}, {"atoms": "Si1–H9", "group": "H", "length_ang": 1.492, "bond_order": 0.89, "charge": -0.21, "angle_from_the_leaving_atom": 95}], "other_changing_bonds": [{"atoms": "O3–H11", "length_ang": 1.526, "bond_order": 0.2}, {"atoms": "O4–H16", "length_ang": 1.129, "bond_order": 0.5}, {"atoms": "O5–H11", "length_ang": 1.036, "bond_order": 0.64}, {"atoms": "O5–H16", "length_ang": 1.313, "bond_order": 0.34}]}, {"point": "intermediate 1", "what": "an adduct", "molecules": "SiH₅O₂⁻ + H₃O⁺ + 2 H₂O", "free_energy_at_25_C_kJ_per_mol": {"ωB97M-V": 94.6, "PBE0-D3(BJ)": 85.6, "r²SCAN-D4": 79.4, "LC-ωPBE-D3(BJ)": 90.5, "CCSD(T)": 108.4, "ωB97M-V in C-PCM": 101.2}, "energy_without_thermal_terms_by_ωB97M-V_kJ_per_mol": 48.7, "centre": "Si1", "centre's_charge": 1.02, "centre's_neighbours": [{"atoms": "Si1–O2", "group": "OH, which leaves", "length_ang": 1.847, "bond_order": 0.48, "charge": -0.92, "hydrogen_bonds_accepted": 1}, {"atoms": "Si1–O4", "group": "OH", "length_ang": 1.848, "bond_order": 0.48, "charge": -0.92, "hydrogen_bonds_accepted": 1, "angle_from_the_leaving_atom": 171}, {"atoms": "Si1–H7", "group": "H", "length_ang": 1.499, "bond_order": 0.87, "charge": -0.24, "angle_from_the_leaving_atom": 91}, {"atoms": "Si1–H8", "group": "H", "length_ang": 1.49, "bond_order": 0.88, "charge": -0.23, "angle_from_the_leaving_atom": 86}, {"atoms": "Si1–H9", "group": "H", "length_ang": 1.492, "bond_order": 0.89, "charge": -0.21, "angle_from_the_leaving_atom": 94}]}, {"point": "saddle 2", "what": "Between the two ends of its descents, Si1–O2 breaks, H15 moves from O5 to O2 and H17 moves from O6 to O5.", "unstable_mode_per_cm": "240i", "that_mode_mostly_changes": ["O5–H17", "O6–H17"], "free_energy_at_25_C_kJ_per_mol": {"ωB97M-V": 92.9, "PBE0-D3(BJ)": 83.2, "r²SCAN-D4": 76.6, "LC-ωPBE-D3(BJ)": 88.2, "CCSD(T)": 107.0, "ωB97M-V in C-PCM": 98.6}, "energy_without_thermal_terms_by_ωB97M-V_kJ_per_mol": 49.2, "note": "By ωB97M-V, with the thermal terms, it lies under a neighbouring minimum, and so is no barrier from that side.", "centre": "Si1", "centre's_charge": 1.02, "centre's_neighbours": [{"atoms": "Si1–O2", "group": "OH, which leaves", "length_ang": 1.862, "bond_order": 0.47, "charge": -0.91, "hydrogen_bonds_accepted": 1}, {"atoms": "Si1–O4", "group": "OH", "length_ang": 1.836, "bond_order": 0.49, "charge": -0.92, "hydrogen_bonds_accepted": 1, "angle_from_the_leaving_atom": 171}, {"atoms": "Si1–H7", "group": "H", "length_ang": 1.498, "bond_order": 0.87, "charge": -0.24, "angle_from_the_leaving_atom": 90}, {"atoms": "Si1–H8", "group": "H", "length_ang": 1.489, "bond_order": 0.88, "charge": -0.23, "angle_from_the_leaving_atom": 85}, {"atoms": "Si1–H9", "group": "H", "length_ang": 1.492, "bond_order": 0.89, "charge": -0.21, "angle_from_the_leaving_atom": 93}], "other_changing_bonds": [{"atoms": "O2–H15", "length_ang": 1.525, "bond_order": 0.2}, {"atoms": "O5–H15", "length_ang": 1.036, "bond_order": 0.64}, {"atoms": "O5–H17", "length_ang": 1.32, "bond_order": 0.33}, {"atoms": "O6–H17", "length_ang": 1.123, "bond_order": 0.51}]}, {"point": "the products' complex", "molecules": "SiH₄O + 4 H₂O", "free_energy_at_25_C_kJ_per_mol": {"ωB97M-V": 12.0, "PBE0-D3(BJ)": 7.1, "r²SCAN-D4": 7.9, "LC-ωPBE-D3(BJ)": 11.4, "CCSD(T)": 12.4, "ωB97M-V in C-PCM": 8.2}, "energy_without_thermal_terms_by_ωB97M-V_kJ_per_mol": -21.2, "centre": "Si1", "centre's_charge": 1.04, "centre's_neighbours": [{"atoms": "Si1–O2", "group": "OH₂, which leaves", "length_ang": 5.871, "bond_order": 0, "charge": -0.8, "hydrogen_bonds_accepted": 1}, {"atoms": "Si1–O5", "group": "OH", "length_ang": 1.654, "bond_order": 0.76, "charge": -0.91, "hydrogen_bonds_accepted": 1}, {"atoms": "Si1–H7", "group": "H", "length_ang": 1.486, "bond_order": 0.9, "charge": -0.19}, {"atoms": "Si1–H8", "group": "H", "length_ang": 1.481, "bond_order": 0.93, "charge": -0.17}, {"atoms": "Si1–H9", "group": "H", "length_ang": 1.486, "bond_order": 0.9, "charge": -0.19}], "imaginary_modes_counted_as_real_per_cm": ["14i"]}], "barrier": {"at_25_C_kJ_per_mol": {"ωB97M-V": 94.6, "PBE0-D3(BJ)": 85.6, "r²SCAN-D4": 79.4, "LC-ωPBE-D3(BJ)": 90.5, "CCSD(T)": 108.4, "ωB97M-V in C-PCM": 101.2}, "range_over_the_methods_kJ_per_mol": 29.0, "that_range_as_percent_of_ωB97M-V's_barrier": 31, "by_ωB97M-V_it_runs": "from the separate reactants to intermediate 1", "its_parts_by_ωB97M-V_kJ_per_mol": {"energy_in_a_vacuum": 75.6, "the_continuum": -26.9, "zero_point_energy": 5.6, "thermal_enthalpy": -3.9, "minus_T_times_entropy": 44.2}, "the_same_rise_by_the_structures'_B3LYP-D4_kJ_per_mol": 98.1, "the_same_rise_in_repeats_kJ_per_mol": {"ωB97M-V/def2-QZVPPD": 98.5, "ωB97M-V by Psi4": 94.8}}, "rates": [{"celsius": 25, "barrier_by_ωB97M-V_kJ_per_mol": 94.6, "log10_of_the_rate_per_second_in_pure_water": {"ωB97M-V": -3.8, "PBE0-D3(BJ)": -2.2, "r²SCAN-D4": -1.1, "LC-ωPBE-D3(BJ)": -3.1, "CCSD(T)": -6.2, "ωB97M-V in C-PCM": -4.9}}, {"celsius": 80, "barrier_by_ωB97M-V_kJ_per_mol": 103.1, "log10_of_the_rate_per_second_in_pure_water": {"ωB97M-V": -2.4, "PBE0-D3(BJ)": -1.0, "r²SCAN-D4": -0.1, "LC-ωPBE-D3(BJ)": -1.8, "CCSD(T)": -4.4, "ωB97M-V in C-PCM": -3.4}}, {"celsius": 160, "barrier_by_ωB97M-V_kJ_per_mol": 115.9, "log10_of_the_rate_per_second_in_pure_water": {"ωB97M-V": -1.0, "PBE0-D3(BJ)": 0.1, "r²SCAN-D4": 0.9, "LC-ωPBE-D3(BJ)": -0.5, "CCSD(T)": -2.7, "ωB97M-V in C-PCM": -1.8}}], "another_path": {"mechanism": "direct: no adduct of the new group was found to lie on the path", "points": ["the reactants' complex", {"point": "saddle 3", "what": "Between the two ends of its descents, Si1–O6 forms, Si1–O2 breaks, H14 moves from O4 to O5, H15 moves from O5 to O3, H16 moves from O3 to O2 and H17 moves from O6 to O4.", "unstable_mode_per_cm": "533i", "that_mode_mostly_changes": ["O3–H15", "O5–H15"], "free_energy_at_25_C_kJ_per_mol": {"ωB97M-V": 96.7, "PBE0-D3(BJ)": 85.0, "r²SCAN-D4": 77.2, "LC-ωPBE-D3(BJ)": 92.8, "CCSD(T)": 108.4, "ωB97M-V in C-PCM": 101.2}, "energy_without_thermal_terms_by_ωB97M-V_kJ_per_mol": 57.3, "centre": "Si1", "centre's_charge": 1.05, "centre's_neighbours": [{"atoms": "Si1–O2", "group": "OH, which leaves", "length_ang": 1.742, "bond_order": 0.61, "charge": -0.86, "hydrogen_bonds_accepted": 1}, {"atoms": "Si1–O6", "group": "OH", "length_ang": 1.82, "bond_order": 0.47, "charge": -0.91, "hydrogen_bonds_accepted": 1, "angle_from_the_leaving_atom": 88}, {"atoms": "Si1–H7", "group": "H", "length_ang": 1.503, "bond_order": 0.85, "charge": -0.25, "angle_from_the_leaving_atom": 119}, {"atoms": "Si1–H8", "group": "H", "length_ang": 1.502, "bond_order": 0.85, "charge": -0.24, "angle_from_the_leaving_atom": 124}, {"atoms": "Si1–H9", "group": "H", "length_ang": 1.564, "bond_order": 0.78, "charge": -0.32, "angle_from_the_leaving_atom": 88}], "other_changing_bonds": [{"atoms": "O2–H16", "length_ang": 1.529, "bond_order": 0.18}, {"atoms": "O3–H15", "length_ang": 1.229, "bond_order": 0.4}, {"atoms": "O3–H16", "length_ang": 1.027, "bond_order": 0.65}, {"atoms": "O4–H14", "length_ang": 1.524, "bond_order": 0.2}, {"atoms": "O5–H14", "length_ang": 1.032, "bond_order": 0.64}, {"atoms": "O5–H15", "length_ang": 1.187, "bond_order": 0.44}]}, "the products' complex"], "barrier_at_25_C_kJ_per_mol": {"ωB97M-V": 96.7, "PBE0-D3(BJ)": 85.0, "r²SCAN-D4": 77.2, "LC-ωPBE-D3(BJ)": 92.8, "CCSD(T)": 108.4, "ωB97M-V in C-PCM": 101.2}}, "other_saddles_or_held_points": {"about": "These are the structures' own B3LYP-D4 energies, with no thermal terms, above the reactants' complex. None is on the paths above.", "list": [{"between": ["the products' complex", "an adduct"], "is_a_saddle": true, "energy_kJ_per_mol": 82.3, "changing_bonds_ang": ["Si–O 1.89"]}, {"between": ["the reactants' complex", "an adduct"], "is_a_saddle": true, "energy_kJ_per_mol": 97.6, "changing_bonds_ang": ["Si–O 1.85", "O–H 1.48", "O–H 1.48", "O–H 1.05", "O–H 1.15", "O–H 1.28", "O–H 1.05"]}]}, "starts_in_the_search": 10460, "series": ["Si–OH, with H or SiH₃ on the centre, in which what changes is the number of SiH₃ groups on the centre", "Si–OH, with H or GeH₃ on the centre, in which what changes is the number of GeH₃ groups on the centre", "SiH₃–OH with each etchant"], "structures_ang": {"the separate cluster": ["O 1.187 0.352 0.331", "Si -0.380 0.057 -0.139", "H 1.720 -0.392 0.653", "H -0.431 -0.914 -1.261", "H -1.188 -0.471 0.990", "H -0.908 1.368 -0.574"], "the reactants' complex": ["Si -3.068 -0.224 -0.460", "O -1.439 0.012 -0.304", "O 0.263 -1.869 -1.029", "O 2.718 -1.145 -0.137", "O 2.511 1.329 0.988", "O -0.131 2.022 0.995", "H -3.514 -1.422 0.298", "H -3.452 -0.399 -1.885", "H -3.721 0.986 0.089", "H -0.799 -0.704 -0.597", "H 0.335 -1.943 -1.993", "H 1.174 -1.620 -0.716", "H 3.046 -1.734 0.561", "H 2.970 2.005 0.467", "H 2.662 -0.249 0.285", "H 1.559 1.607 0.991", "H -0.481 2.051 1.899", "H -0.634 1.297 0.549"], "saddle 1": ["Si -1.142 -0.124 1.147", "O -0.080 -1.324 2.042", "O -2.093 0.976 -0.017", "O 1.674 0.246 -1.537", "O -0.586 0.986 -2.084", "O 1.902 -1.507 0.304", "H -1.165 -1.114 0.035", "H -0.117 0.955 1.324", "H -2.232 -0.137 2.166", "H 0.246 -0.993 2.892", "H -1.223 1.048 -1.269", "H -2.237 1.870 0.328", "H 1.723 -0.468 -0.785", "H 2.197 1.010 -1.240", "H -0.548 1.872 -2.478", "H 0.625 0.596 -1.760", "H 1.176 -1.491 1.006", "H 1.880 -2.400 -0.075"], "intermediate 1": ["Si -0.412 0.353 1.526", "O -0.046 -1.417 1.906", "O -0.401 1.698 -1.665", "O -0.866 2.023 0.877", "O 0.578 -2.292 -0.472", "O 0.836 -0.420 -2.113", "H 1.020 0.583 1.149", "H -1.462 -0.171 0.609", "H -0.760 0.693 2.937", "H 0.702 -1.534 2.511", "H -1.260 1.680 -2.116", "H 0.293 0.471 -1.885", "H -0.315 2.738 1.232", "H -0.604 1.882 -0.682", "H 0.340 -2.010 0.477", "H -0.130 -2.890 -0.759", "H 0.703 -1.191 -1.393", "H 1.783 -0.197 -2.140"], "saddle 2": ["Si -0.415 0.374 1.516", "O 0.000 -1.409 1.852", "O -0.394 1.721 -1.659", "O -0.908 2.036 0.911", "O 0.566 -2.285 -0.484", "O 0.841 -0.468 -2.091", "H 1.012 0.632 1.140", "H -1.456 -0.166 0.598", "H -0.757 0.655 2.940", "H 0.760 -1.523 2.443", "H -1.242 1.725 -2.130", "H 0.323 0.407 -1.878", "H -0.372 2.756 1.277", "H -0.619 1.906 -0.690", "H 0.345 -1.980 0.480", "H -0.166 -2.856 -0.767", "H 0.695 -1.281 -1.331", "H 1.787 -0.244 -2.124"], "the products' complex": ["Si 1.960 1.712 1.700", "O -2.604 -0.397 -1.331", "O -0.795 -2.418 -1.604", "O 1.372 -1.793 -0.062", "O 1.017 0.804 0.690", "O -1.412 1.609 0.047", "H 2.300 3.021 1.086", "H 3.198 0.932 1.928", "H 1.278 1.961 2.996", "H -1.962 -1.146 -1.436", "H -0.471 -2.503 -2.514", "H -3.363 -0.777 -0.862", "H 1.258 -0.861 0.249", "H -1.870 0.889 -0.462", "H 0.099 1.128 0.438", "H 1.384 -2.328 0.746", "H -1.397 2.374 -0.548", "H 0.007 -2.207 -1.061"], "saddle 3": ["Si 1.667 -1.323 -0.719", "O 1.575 0.411 -0.580", "O 0.176 2.031 0.817", "O -2.086 -0.915 -0.212", "O -2.158 1.559 0.411", "O 0.355 -1.419 0.538", "H 2.631 -2.068 0.160", "H 0.767 -2.149 -1.594", "H 2.719 -1.132 -1.860", "H 2.202 0.866 -1.161", "H -2.464 2.077 -0.352", "H 0.376 1.888 1.756", "H -2.682 -1.472 0.310", "H -2.204 0.563 0.144", "H -1.014 1.803 0.614", "H 0.744 1.362 0.284", "H -1.145 -1.151 0.090", "H 0.542 -0.932 1.356"]}, "run_times": ["search by a learned potential (OrbMol-v2) plus a model of solvation, 2 runs (12 to 18 atoms): 287 to 979 s each on 16 vCPUs (AMD EPYC).", "convergence of saddles, with the descents to their ends, by B3LYP-D4 in C-PCM water, in PySCF, 5 runs (18 atoms): 323 to 569 s each on 4 vCPUs (AMD EPYC).", "relaxation of the lowest candidates by B3LYP-D4 in C-PCM water, in PySCF, 6 runs (3 to 18 atoms): 17 to 364 s each on 4 vCPUs (AMD EPYC).", "vibrations by B3LYP-D4 in C-PCM water, in PySCF, 6 runs (18 atoms): 166 to 241 s each on 16 vCPUs (AMD EPYC, Intel Xeon).", "def2-TZVPD single points in PySCF, in four functionals in SMD water, and in ωB97M-V also in C-PCM and a vacuum, 11 runs (3 to 18 atoms): 18 to 271 s each on 4 vCPUs (AMD EPYC, Intel Xeon).", "search by a learned potential (OrbMol-v2) plus a model of solvation, 2 runs (3 to 6 atoms): 10 to 18 s each on 4 vCPUs (AMD EPYC).", "vibrations by B3LYP-D4 in C-PCM water, in PySCF, 3 runs (3 to 12 atoms): 7 to 235 s each on 4 vCPUs (AMD EPYC, Intel Xeon).", "ωB97M-V/def2-QZVPPD single point in SMD water, in PySCF, 8 runs (6 to 18 atoms): 15 to 245 s each on 4 vCPUs (AMD EPYC, Intel Xeon)."]}